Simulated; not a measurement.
{"property": "binding of a point defect to a dislocation", "host": "Rh", "host_structure": "fcc", "dislocation": "1/2⟨110⟩ edge dislocation", "burgers_vector": "1/2⟨110⟩, 2.67 Å long", "line": "⟨112⟩", "glide_plane": "{111}", "defect": "Al in place of Rh", "series": ["Substitutes for Rh, and its vacancy, at the 1/2⟨110⟩ edge dislocation in Rh, by defect", "Al in place of Rh at the dislocations of Rh, by dislocation", "Substitutional Al at the 1/2⟨110⟩ edge dislocation in fcc elements, by host"], "definition": "The defect's energy in the perfect crystal less that at its best place found at the core, each over the same cell without it, so that a positive value means attraction. The defect is defined by the atoms added and removed, and may take any shape.", "cell": "A periodic cell of 744 atoms, 9.3 Å long along the line, has two straight dislocations of opposite sign. Each lies 24 Å from the nearest other, and the cell was strained to cancel its mean normal stresses across the line, which leaves shear stresses of up to 1.4 GPa. Like dislocations repeat every 42 Å on a glide plane, which makes a split or spread core narrower than a lone one. One dislocation takes the defect.", "method": "Plane-wave PAW DFT in our DFT code, at 0 K, with no vibrations or spin–orbit coupling. Every run has a cutoff of 330 eV (the middle of its fade, and below the program's default for many elements), with our DFT code's larger frozen core for Rh, and Gaussian smearing of 0.25 eV. PBEsol relaxed the structures, at its own lattice. The values in r²SCAN and RPBE are single points on those, scaled to each one's own volume. Each supercell's energy follows our DFT code's search for lower electronic states, magnetic ones included. The reference is a perfect supercell of 288 atoms with the same length along the line. Forces are under 0.02 eV/Å, with the atoms over 11 Å across the line from the defect held, on a 1×1×2 k-mesh that is shifted by a quarter step. Half-shifted meshes of 2×2×7 and 3×3×7 in the two cells, run from the same moments with no new search, change PBEsol's binding by +0.01 eV, which is added to each method's value. They also decide between places within 0.08 eV.", "search": "At the core the learned potential PET-MAD made 47 relaxations, from unlike sites and from random leaps. DFT relaxed 6 structures: the lowest of those and some sites picked for their strain or bonding. The perfect crystal was searched likewise, with 1 in DFT.", "known_errors": "This kind of calculation narrowly missed its check against measurements. r²SCAN gave 9 of 13 bindings within a factor of 1.5 (median error 18%), while H in Al, N in Fe, O in Ta and Ag in Al were 36 to 70% too weak. Differences between like cases had 13 of 16 signs right, but a median error of 53%, where 50% was allowed. That covers only the hosts Al, Fe, Ni, Cu, Ag, Ta and W. In a test with embedded-atom potentials, this cell bound a vacancy 16% more strongly in Al and 26% more strongly in Cu than a cell over twice as wide. In 5 DFT repeats, a line at least half as long again changed the binding by 0.015 eV (3%) on average. In 11 random cases, a search twice as wide and from another seed changed none by over 0.03 eV (3%). On nine bindings in Al, Cu, Mo and W, eight of them in smaller cells, r²SCAN in VASP differed by 0.012 eV (2%) on average, and by at most 0.035 eV (9%). On 27 in Al, Nb and Ta it differed by 0.029 eV (4%) on average, and most for Fe, whose moments differed too: by 0.12 eV (14%) in Ta, and by 0.23 eV in Nb, where our DFT code found no binding. In 58 tests of r²SCAN, PBEsol and RPBE on small cells, these settings gave forces within 0.5% of those at 600 eV with the default cores.", "binding_energy_eV": {"PBEsol": 0.29, "r²SCAN": 0.27, "RPBE": 0.25}, "agreement": "All find attraction. They span 0.04 eV, or 15% of their mean size.", "by_place": {"about": "PBEsol's binding at each unlike place that it relaxed, on the relaxations' mesh, plus the finer meshes' change of the best place's binding. So the other rows can be 0.1 eV off.", "columns": ["x from the core's middle (Å)", "y", "the clean site's volume (% over the crystal's)", "nearest atoms", "binding (eV)"], "rows": [[2.7, -0.9, -2.1, "11 Rh at 2.49–2.77 Å", 0.29], [-3.7, -0.9, -2.2, "11 Rh at 2.49–2.75 Å", 0.28], [-4.1, 1.3, 7.6, "13 Rh at 2.56–3.19 Å", 0.25], [-4.9, -0.9, -2.3, "11 Rh at 2.50–2.73 Å", 0.23], [-3.7, -3.1, -3.2, "12 Rh at 2.55–2.72 Å", 0.08], [18.4, -0.3, 0.0, "12 Rh at 2.66–2.69 Å", 0.01, "between the dislocations"]]}, "structures_in_PBEsol": {"about": "Of the main states. Atoms are given in Å from the guest, with z along the line, and at the core y normal to {111}. The crystal's nearest neighbours are 2.67 Å apart. A Löwdin charge depends on its basis, and suits only a comparison of the two places.", "clean_core": {"atoms_unlike_the_crystal's_by_common_neighbour_analysis_in_4.63_ang_of_line": {"hcp": 10, "other": 8}}, "at_the_core": {"ang_from_the_core's_middle": 2.9, "side": "the extra half-plane's (compressed)", "clean_site's_Voronoi_volume_percent_over_the_crystal's": -2.1, "nearest_atoms": "11 Rh at 2.49–2.77 Å", "ang_off_its_site": 0.03, "host_atoms_that_moved_over_0.3_bonds": 0, "Lowdin_charge_e": -0.45, "moment_added_to_the_cell_muB": 0.0, "atoms": ["Al 0.00 0.00 0.00", "Rh 2.48 0.01 0.14", "Rh -2.51 0.01 -0.03", "Rh 0.38 2.17 1.25", "Rh 1.25 -0.04 -2.23", "Rh -1.24 0.01 2.27", "Rh -1.25 -2.22 -0.68", "Rh 1.31 -2.23 -0.65", "Rh -1.27 0.00 -2.35", "Rh -1.11 2.21 -1.02", "Rh 1.29 -0.06 2.43", "Rh 0.03 -2.23 1.65", "Rh 1.85 2.24 -1.14", "Rh -2.52 2.22 1.31", "Rh 0.03 -2.23 -2.99", "Rh -2.53 -2.22 1.62", "Rh 2.61 -2.18 1.68"]}, "in_the_perfect_crystal": {"nearest_atoms": "12 Rh at 2.67 Å", "ang_off_its_site": 0.0, "host_atoms_that_moved_over_0.3_bonds": 0, "Lowdin_charge_e": -0.47, "moment_added_to_the_cell_muB": 0.0, "atoms": ["Al 0.00 0.00 0.00", "Rh -1.33 0.00 -2.31", "Rh 1.33 0.00 2.31", "Rh 1.34 0.00 -2.31", "Rh -1.34 0.00 2.31", "Rh 1.34 -2.18 -0.77", "Rh -1.34 2.18 0.77", "Rh 0.00 2.18 -1.54", "Rh 0.00 -2.18 1.54", "Rh 2.67 0.00 0.00", "Rh -2.67 0.00 0.00", "Rh -1.34 -2.18 -0.77", "Rh 1.34 2.18 0.77", "Rh 2.67 2.18 -1.54", "Rh -2.67 -2.18 1.54", "Rh -2.67 2.18 -1.54", "Rh 2.67 -2.18 1.54", "Rh 0.00 -2.18 -3.08", "Rh 0.00 2.18 3.08"]}}, "run_times": ["PBEsol relaxation of the host alone in the dipole's cell, with a search for lower electronic states, in our DFT code (744 atoms): 226 s on one H200.", "a search of a defect's sites and shapes, with the learned potential PET-MAD, 2 runs (288 to 744 atoms): 67 to 135 s each on 16 vCPUs (Intel Xeon).", "PBEsol relaxation of the defect in the dipole's cell, with a search for lower electronic states, in our DFT code, 2 runs (744 atoms): 213 to 218 s each on one H100.", "PBEsol relaxation of the defect in the dipole's cell, with a search for lower electronic states, in our DFT code, 4 runs (744 atoms): 201 to 206 s each on one H200.", "PBEsol single point of the host alone in the dipole's cell, on a finer mesh, in our DFT code (744 atoms): 194 s on one H200.", "PBEsol single point of the defect in the dipole's cell, on a finer mesh, in our DFT code, which lacked memory, which ended unfinished, 2 runs: 3 s each on 32 vCPUs (Intel Xeon).", "PBEsol single point of the defect in the dipole's cell, on a finer mesh, in our DFT code, 3 runs (744 atoms): 99 to 175 s each on one H200.", "PBEsol single point of the host alone in the dipole's cell, on a finer mesh, in our DFT code (744 atoms): 136 s on one H100.", "PBEsol single point of the defect in the dipole's cell, on a finer mesh, in our DFT code (744 atoms): 140 s on one H100.", "r²SCAN single point of the defect in the dipole's cell, with a search for lower electronic states, in our DFT code (744 atoms): 350 s on one H200.", "r²SCAN single point of the host alone in the dipole's cell, with a search for lower electronic states, in our DFT code (744 atoms): 344 s on one H200.", "RPBE single point of the defect in the dipole's cell, with a search for lower electronic states, in our DFT code (744 atoms): 205 s on one H100.", "RPBE single point of the host alone in the dipole's cell, with a search for lower electronic states, in our DFT code (744 atoms): 210 s on one H200.", "PBEsol relaxation of the host alone in the perfect supercell, with a search for lower electronic states, in our DFT code (288 atoms): 783 s on 16 vCPUs (AMD EPYC).", "PBEsol relaxation of the defect in the perfect supercell, with a search for lower electronic states, in our DFT code (288 atoms): 1,074 s on 16 vCPUs (AMD EPYC).", "PBEsol single point of the host alone in the perfect supercell, on a finer mesh, in our DFT code (288 atoms): 35 s on one H200.", "PBEsol single point of the defect in the perfect supercell, on a finer mesh, in our DFT code (288 atoms): 36 s on one H200.", "r²SCAN single point of the defect in the perfect supercell, with a search for lower electronic states, in our DFT code (288 atoms): 1,375 s on 16 vCPUs (AMD EPYC).", "r²SCAN single point of the host alone in the perfect supercell, with a search for lower electronic states, in our DFT code (288 atoms): 1,391 s on 16 vCPUs (AMD EPYC).", "RPBE single point of the defect in the perfect supercell, with a search for lower electronic states, in our DFT code (288 atoms): 771 s on 16 vCPUs (AMD EPYC).", "RPBE single point of the host alone in the perfect supercell, with a search for lower electronic states, in our DFT code (288 atoms): 789 s on 16 vCPUs (AMD EPYC)."]}